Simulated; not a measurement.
{"material": "Pnma Ca₂SiO₄(010) on R-3 CaPtF₆(01-12)", "family": "junctions of semiconductors and insulators", "design": {"substrate": "CaPtF6", "film": "Ca2SiO4", "fit": 1}, "method": "One abrupt interface between two stoichiometric slabs in vacuum, at 0 K, with the film strained to the substrate. Indices are on the axes of each space group's standard setting. Each crystal was relaxed beforehand in r²SCAN+rVV10 in VASP. The learned potential PET-MAD ranked its faces and endings, and with D3 chose the arrangement, and but for magnetic metals and some other magnets set the film's thinning and inner displacements and each slab's far face, which DFT holds as they are. r²SCAN+rVV10 in our DFT code (PAW, 480 eV, dipole correction) relaxed up to 6 Å on each side of the interface, and the same atoms of each slab alone, for up to three pairs of endings. The values are those of the pair with the highest work of separation less the cost of its two cuts, which is the potential's less what the bare slabs gain in DFT. Band edges are those of the unstrained bulk crystals in HSE06, plus any spin–orbit shift from r²SCAN in VASP, lined up by the atoms' potentials in each slab's middle, and followed to the interface along any field there.", "check_against_measurements": {"summary": "The valence offsets were compared with published measurements on 103 pairs, whatever face was measured, and the conduction offsets on 40, many of them derived from measured gaps. They were 0.91 and 0.93 eV off (root mean square). Half of the valence offsets were within 0.38 eV, but 19 missed by over 1 eV, and the worst by 3.9 eV. Sorted afterwards, those with a face that is said to be made neutral by a partly filled plane, or with a warning of a field, did no better than predicting no change, and those with a gap of over 6 eV were about 1.2 eV off. The work and the dipole are unchecked. About a fifth of the library was added after this comparison: most of its magnets, ordered alloys and semimetals, every crystal of over 24 atoms, and those with Pr, Nd or a noble gas.", "properties": {"valence offset": {"bar": "missed, with a mean error in a change of 0.92 eV, against a bar of 0.35 and 1.76 for predicting no change", "least_change_taken_as_resolved": "0.95 eV"}, "conduction offset": {"bar": "missed, with a mean error in a change of 0.70 eV, against a bar of 0.35 and 1.42 for predicting no change", "least_change_taken_as_resolved": "0.95 eV"}}}, "known_limit": "Our DFT code often warns that a k-mesh, which is shifted off Γ, lacks the crystal's symmetry. For 107 bulk crystals with that warning, the HSE06 gaps were within 0.1 eV of VASP's. Its effect on the slabs is untested.", "warnings": ["Only those faces of Ca₂SiO₄ that have small cells were tried, so it may have one of lower energy.", "Nothing tests how far the two crystals would react in time, or whether this interface could be grown. Other faces, endings or oxygen contents can give very different values."], "caution": "Some of these results are doubtful; see the notes after them.", "substrate": {"formula": "CaPtF6", "space_group": "R-3", "lattice_lengths_A": [5.068, 5.068, 14.946], "face": "(01-12)", "cells_in_the_ending": 1, "outer_planes_before_relaxing": "F, F₂ at 1.1 Å, CaPt at 1.7 Å, F₂ at 2.4 Å", "on_the_relaxed_bare_face": "each element's outermost atom lies at a depth of 0.0 Å for F, 1.7 Å for Pt and 1.7 Å for Ca", "hse06_gap_eV": 4.65, "r2scan_rvv10_gap_without_spin_orbit_coupling_eV": 3.16, "spin_orbit_coupling_included": true, "bare_ionisation_energy_eV": 9.14, "bare_electron_affinity_eV": 4.49}, "film": {"formula": "Ca2SiO4", "space_group": "Pnma", "lattice_lengths_A": [11.174, 6.745, 5.072], "face": "(010)", "cells_in_the_ending": 1, "outer_planes_before_relaxing": "Ca, O₂ at 0.4 Å, Ca₂Si₂O₄ at 1.7 Å (the cut goes through a plane of Ca₂, and leaves it partly filled, with Ca)", "on_the_relaxed_bare_face": "each element's outermost atom lies at a depth of 0.0 Å for Ca, 0.1 Å for O and 1.4 Å for Si", "note": "The lattice lengths are the unstrained crystal's, and the bare levels the strained film's.", "hse06_gap_eV": 5.93, "r2scan_rvv10_gap_without_spin_orbit_coupling_eV": 4.7, "spin_orbit_coupling_included": false, "bare_ionisation_energy_eV": 6.32, "bare_electron_affinity_eV": 0.39}, "fit": "1 cell of Ca₂SiO₄(010) on 2 of CaPtF₆(01-12), with [001] along [2-1-10], in 58.6 Å² and 164 atoms; the film is strained by +3.4% and −0.1% in the plane and −1.3% along its normal", "values": {"valence_offset_eV": 1.68, "conduction_offset_eV": 2.96, "work_of_separation_J_per_m2": 1.27, "shortest_distance_across_A": 2.2, "interface_dipole_eV": -1.14, "alignment": "staggered (type II), with the lower conduction edge in CaPtF₆ and the higher valence edge in Ca₂SiO₄"}, "standard_errors": {}, "definitions": {"valence_offset_eV": "The film's valence edge less the substrate's.", "conduction_offset_eV": "The film's conduction edge less the substrate's.", "work_of_separation_J_per_m2": "The energy to part the interface into two relaxed slabs, with the film still strained.", "shortest_distance_across_A": "The shortest distance between an atom of the substrate and one of the film.", "interface_dipole_eV": "How far joining raises the film's levels against the substrate's, from where a common vacuum level puts them."}, "search": ["the learned potential PET-MAD, with D3's dispersion, relaxed 32 placings, and has a work of separation of 1.49 J/m² for this one", "CaPtF₆ ends, before relaxing and in one cell of its face, in F, F₂ at 1.1 Å, CaPt at 1.7 Å, F₂ at 2.4 Å", "Ca₂SiO₄ ends, before relaxing and in one cell of its face, in Ca, O₂ at 0.4 Å, Ca₂Si₂O₄ at 1.7 Å (the cut goes through a plane of Ca₂, and leaves it partly filled, with Ca)"], "other_endings": [], "bonding": "shortest distance across 2.20 Å (O–Ca, the film's atom first); contacts within 1.17 times their covalent radii and 0.7 Å of both atoms' shortest: O–Ca 3.4 per nm² at 2.20–2.21 Å, Ca–F 10.2 per nm² at 2.34–2.68 Å, Ca–Pt 1.7 per nm² at 3.03 Å", "structure": {"cell_A": [[5.068, 0.0, 0.0], [0.0, 11.555, 0.0], [0.0, 0.0, 51.84]], "symbols": "F F F Ca Pt F F F F F F Ca Pt F F F F F F Ca Pt F F F F F F Ca Pt F F F F F F Ca Pt F F F F F F Ca Pt F F F F F F Ca Pt F F F F F F Ca Pt F F F F F F Ca Pt F F F F F F Ca Pt F F F Ca O O Ca Ca Si Si O O O O O O Ca Ca O O Ca Ca Si Si O O O O O O Ca Ca O O Ca Ca Si Si O O O O O O Ca Ca O O Ca Ca Si Si O O O O O O Ca Ca O O Ca Ca Si Si O O O O O O Ca Ca O O Ca Ca Si Si O O O O O O Ca", "substrate_atoms": 80, "positions_from_the_learned_potential_A": [[3.46, 0.22, 6.72], [1.07, 0.81, 7.79], [1.88, 3.91, 7.74], [0.14, 2.68, 8.52], [2.62, 5.6, 8.39], [3.35, 1.51, 9.03], [4.18, 4.61, 8.97], [1.78, 5.18, 10.13], [0.89, 2.33, 10.55], [3.52, 2.97, 11.58], [4.36, 0.3, 11.62], [2.53, 4.89, 12.25], [0.0, 2.0, 12.25], [0.71, 3.7, 12.87], [1.56, 1.04, 12.91], [4.21, 1.67, 13.97], [3.39, 4.55, 14.32], [0.97, 5.18, 15.37], [1.83, 2.52, 15.41], [0.0, 1.33, 16.03], [2.53, 4.22, 16.03], [3.24, 0.15, 16.65], [4.1, 3.27, 16.69], [1.68, 3.89, 17.75], [0.86, 1.0, 18.1], [3.5, 1.62, 19.16], [4.36, 4.74, 19.2], [2.56, 3.56, 19.84], [5.07, 0.66, 19.81], [0.73, 2.35, 20.48], [1.57, 5.47, 20.47], [4.22, 0.36, 21.53], [3.32, 3.33, 22.11], [1.05, 3.66, 23.37], [2.26, 1.1, 23.26], [0.27, 0.17, 23.47], [2.73, 2.87, 23.92], [3.2, 4.66, 24.5], [4.4, 2.0, 24.48], [2.24, 2.36, 25.75], [3.46, 6.0, 6.72], [1.07, 6.59, 7.79], [1.88, 9.69, 7.74], [0.14, 8.46, 8.52], [2.62, 11.38, 8.39], [3.35, 7.29, 9.03], [4.18, 10.38, 8.97], [1.78, 10.96, 10.13], [0.89, 8.1, 10.55], [3.52, 8.74, 11.58], [4.36, 6.08, 11.62], [2.53, 10.67, 12.25], [0.0, 7.78, 12.25], [0.71, 9.48, 12.87], [1.56, 6.82, 12.91], [4.21, 7.44, 13.97], [3.39, 10.33, 14.32], [0.97, 10.95, 15.37], [1.83, 8.29, 15.41], [0.0, 7.11, 16.03], [2.53, 10.0, 16.03], [3.24, 5.93, 16.65], [4.1, 9.04, 16.69], [1.68, 9.67, 17.75], [0.86, 6.78, 18.1], [3.5, 7.4, 19.16], [4.36, 10.52, 19.2], [2.5, 9.33, 19.68], [0.01, 6.43, 19.83], [0.75, 8.12, 20.45], [1.54, 11.25, 20.53], [4.32, 6.06, 21.6], [3.36, 8.9, 21.65], [0.93, 9.58, 22.96], [1.8, 6.91, 22.96], [0.06, 5.65, 23.82], [2.57, 8.63, 23.36], [3.41, 10.34, 23.87], [4.23, 7.77, 23.88], [1.99, 8.38, 25.23], [1.86, 4.41, 45.12], [2.19, 7.1, 44.6], [3.11, 2.46, 45.06], [1.84, 0.67, 43.64], [4.12, 6.65, 43.33], [3.91, 2.96, 43.74], [1.87, 8.43, 43.63], [2.42, 9.98, 43.89], [3.33, 4.5, 43.54], [0.48, 3.03, 43.82], [0.28, 8.49, 43.41], [3.3, 2.08, 42.47], [2.7, 8.01, 42.23], [4.12, 9.85, 42.21], [1.7, 3.92, 41.95], [0.25, 5.76, 41.63], [0.68, 0.16, 41.7], [1.63, 7.31, 40.36], [4.19, 1.43, 40.33], [4.58, 5.07, 40.34], [1.29, 10.91, 40.39], [0.61, 9.41, 40.41], [0.13, 3.53, 40.33], [2.96, 5.06, 40.37], [2.91, 10.92, 40.39], [0.62, 0.07, 39.06], [0.16, 5.85, 39.06], [1.66, 4.0, 38.7], [4.19, 9.78, 38.71], [2.7, 7.93, 38.35], [3.16, 2.15, 38.35], [1.63, 0.75, 37.04], [4.22, 6.53, 37.04], [3.83, 2.88, 37.04], [2.02, 8.66, 37.04], [2.65, 10.19, 37.04], [3.2, 4.41, 37.04], [0.39, 2.89, 37.04], [0.39, 8.67, 37.04], [3.16, 2.15, 35.72], [2.69, 7.93, 35.72], [4.19, 9.78, 35.38], [1.66, 4.0, 35.38], [0.16, 5.85, 35.03], [0.62, 0.07, 35.03], [1.68, 7.25, 33.71], [4.17, 1.47, 33.71], [4.55, 5.12, 33.71], [1.3, 10.9, 33.71], [0.66, 9.36, 33.71], [0.12, 3.59, 33.71], [2.93, 5.11, 33.71], [2.93, 10.89, 33.71], [0.62, 0.07, 32.4], [0.16, 5.85, 32.4], [1.66, 4.0, 32.04], [4.19, 9.78, 32.05], [2.7, 7.93, 31.69], [3.16, 2.15, 31.69], [1.63, 0.82, 30.37], [4.17, 6.49, 30.33], [3.84, 2.87, 30.36], [2.03, 8.72, 30.42], [2.62, 10.27, 30.47], [3.17, 4.37, 30.35], [0.4, 2.87, 30.39], [0.4, 8.71, 30.42], [3.22, 2.04, 29.08], [2.79, 8.06, 29.13], [4.19, 9.97, 28.84], [1.71, 3.87, 28.48], [0.3, 5.79, 28.53], [0.7, 0.2, 28.24], [1.65, 7.18, 27.37], [4.23, 1.54, 26.98], [4.52, 5.24, 27.19], [1.34, 10.8, 27.05], [0.7, 9.3, 27.36], [4.96, 3.68, 27.03], [2.95, 5.41, 27.43], [2.96, 10.75, 27.01], [0.58, 11.22, 25.65], [5.05, 6.26, 26.0], [4.36, 9.26, 25.69]], "relaxed_positions_A": [[3.46, 0.22, 6.72], [1.07, 0.81, 7.79], [1.88, 3.91, 7.74], [0.14, 2.68, 8.52], [2.62, 5.6, 8.39], [3.35, 1.51, 9.03], [4.18, 4.61, 8.97], [1.78, 5.18, 10.13], [0.89, 2.33, 10.55], [3.52, 2.97, 11.58], [4.36, 0.3, 11.62], [2.53, 4.89, 12.25], [0.0, 2.0, 12.25], [0.71, 3.7, 12.87], [1.56, 1.04, 12.91], [4.21, 1.67, 13.97], [3.39, 4.55, 14.32], [0.97, 5.18, 15.37], [1.83, 2.52, 15.41], [0.0, 1.33, 16.03], [2.53, 4.22, 16.03], [3.24, 0.15, 16.65], [4.1, 3.27, 16.69], [1.68, 3.89, 17.75], [0.86, 1.0, 18.1], [3.5, 1.62, 19.16], [4.36, 4.74, 19.2], [2.56, 3.56, 19.87], [5.07, 0.66, 19.81], [0.72, 2.35, 20.45], [1.57, 5.48, 20.45], [4.24, 0.35, 21.53], [3.32, 3.29, 22.03], [1.07, 3.69, 23.3], [2.21, 1.11, 23.21], [0.26, 0.13, 23.53], [2.73, 2.87, 23.84], [3.23, 4.65, 24.39], [4.38, 2.0, 24.41], [2.22, 2.39, 25.66], [3.46, 6.0, 6.72], [1.07, 6.59, 7.79], [1.88, 9.69, 7.74], [0.14, 8.46, 8.52], [2.62, 11.38, 8.39], [3.35, 7.29, 9.03], [4.18, 10.38, 8.97], [1.78, 10.96, 10.13], [0.89, 8.1, 10.55], [3.52, 8.74, 11.58], [4.36, 6.08, 11.62], [2.53, 10.67, 12.25], [0.0, 7.78, 12.25], [0.71, 9.48, 12.87], [1.56, 6.82, 12.91], [4.21, 7.44, 13.97], [3.39, 10.33, 14.32], [0.97, 10.95, 15.37], [1.83, 8.29, 15.41], [0.0, 7.11, 16.03], [2.53, 10.0, 16.03], [3.24, 5.93, 16.65], [4.1, 9.04, 16.69], [1.68, 9.67, 17.75], [0.86, 6.78, 18.1], [3.5, 7.4, 19.16], [4.36, 10.52, 19.2], [2.5, 9.33, 19.71], [0.0, 6.43, 19.83], [0.74, 8.12, 20.43], [1.55, 11.27, 20.48], [4.32, 6.06, 21.58], [3.39, 8.9, 21.64], [0.97, 9.59, 22.87], [1.79, 6.93, 22.91], [0.14, 5.68, 23.93], [2.57, 8.63, 23.35], [3.42, 10.32, 23.88], [4.22, 7.77, 23.9], [1.94, 8.38, 25.18], [1.85, 4.44, 45.15], [2.18, 7.13, 44.63], [3.11, 2.49, 45.09], [1.83, 0.7, 43.67], [4.11, 6.68, 43.36], [3.9, 2.99, 43.77], [1.86, 8.46, 43.67], [2.41, 10.01, 43.92], [3.32, 4.53, 43.57], [0.47, 3.06, 43.85], [0.27, 8.52, 43.44], [3.29, 2.12, 42.5], [2.7, 8.04, 42.26], [4.11, 9.88, 42.24], [1.69, 3.95, 41.98], [0.24, 5.79, 41.66], [0.67, 0.19, 41.73], [1.62, 7.34, 40.39], [4.18, 1.46, 40.36], [4.57, 5.1, 40.37], [1.28, 10.94, 40.42], [0.61, 9.44, 40.44], [0.12, 3.56, 40.36], [2.95, 5.09, 40.4], [2.91, 10.96, 40.42], [0.61, 0.1, 39.09], [0.16, 5.88, 39.09], [1.65, 4.03, 38.73], [4.19, 9.81, 38.74], [2.69, 7.96, 38.38], [3.15, 2.18, 38.38], [1.63, 0.78, 37.07], [4.21, 6.56, 37.07], [3.83, 2.91, 37.07], [2.01, 8.69, 37.07], [2.65, 10.22, 37.07], [3.19, 4.44, 37.07], [0.39, 2.92, 37.07], [0.38, 8.7, 37.07], [3.15, 2.18, 35.75], [2.69, 7.96, 35.76], [4.19, 9.81, 35.41], [1.65, 4.03, 35.41], [0.15, 5.88, 35.06], [0.62, 0.1, 35.06], [1.68, 7.28, 33.74], [4.17, 1.5, 33.74], [4.55, 5.15, 33.74], [1.29, 10.93, 33.74], [0.66, 9.39, 33.74], [0.11, 3.62, 33.74], [2.92, 5.14, 33.74], [2.92, 10.92, 33.74], [0.61, 0.1, 32.43], [0.16, 5.88, 32.43], [1.65, 4.03, 32.07], [4.19, 9.81, 32.08], [2.69, 7.96, 31.72], [3.15, 2.18, 31.72], [1.62, 0.84, 30.44], [4.17, 6.52, 30.43], [3.83, 2.9, 30.39], [2.03, 8.75, 30.45], [2.62, 10.3, 30.48], [3.15, 4.4, 30.36], [0.39, 2.89, 30.4], [0.4, 8.74, 30.42], [3.2, 2.08, 29.09], [2.78, 8.08, 29.15], [4.19, 9.98, 28.88], [1.65, 3.88, 28.53], [0.21, 5.78, 28.56], [0.7, 0.22, 28.24], [1.6, 7.16, 27.46], [4.2, 1.57, 27.05], [4.47, 5.24, 27.21], [1.33, 10.81, 27.07], [0.69, 9.31, 27.37], [4.96, 3.7, 26.99], [2.88, 5.37, 27.37], [2.96, 10.75, 27.01], [0.58, 11.19, 25.65], [5.0, 6.3, 26.04], [4.31, 9.25, 25.76]], "largest_force_eV_per_A": 0.076}, "notes_on_the_results": {"warnings": ["Ca₂SiO₄'s bare levels, and so the dipole, are those of its partly filled plane, and may be far from a real surface's. So may the line-up, where the crystals hardly bond."]}, "run_times": ["structure search with the learned potential PET-MAD and D3 (164 atoms): 487 s on 16 vCPUs (AMD EPYC).", "r²SCAN+rVV10 potentials and edges of a bulk crystal in our DFT code, 2 runs (8 to 28 atoms): 10 to 15 s each on 16 vCPUs (AMD EPYC, Intel Xeon).", "HSE06 band edges of a bulk crystal in our DFT code (8 atoms): 7 s on 16 vCPUs (AMD EPYC).", "HSE06 band edges of a bulk crystal in our DFT code (28 atoms): 21 s on 60 vCPUs (AMD EPYC).", "r²SCAN+rVV10 relaxation of a slab in our DFT code, 3 runs (80 to 164 atoms): 87 to 1,166 s each on 16 vCPUs (AMD EPYC, Intel Xeon).", "r²SCAN+rVV10 single point of a slab in our DFT code, 3 runs (80 to 164 atoms): 27 to 334 s each on 16 vCPUs (AMD EPYC, Intel Xeon)."]}